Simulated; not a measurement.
{"formula": "Ca3Y3Si4", "space_group": "Amm2", "property": "plasma frequency and Fermi velocity", "method": {"name": "r²SCAN", "program": "The DFT code and BoltzTraP2 26.3.1", "known_error": "In our tests on 28 metals, its plasma frequencies missed the measured ones by 13% in the median and were mostly too high, most of all in the magnets Fe and FeSn, at 1.7 and 2.6 times the measured."}, "notes": ["BoltzTraP2 interpolated the bands from 344 irreducible k-points. The sums over the Fermi surface are at 300 K, without spin–orbit coupling. The plasma frequency is Drude's, unscreened. All electrons are taken to have one mean free path λ, which isn't calculated. Correlations that make electrons heavier are left out."], "values": {"plasma_frequency_eV": 1.7, "rms_fermi_velocity_1e5_m_per_s": 2.42, "resistivity_times_mean_free_path_1e-16_ohm_m2": 43.6, "lowest_plasma_frequency_eV": 1.26, "highest_plasma_frequency_eV": 2.02, "resistivity_times_mean_free_path_along_best_axis_1e-16_ohm_m2": 32.0, "resistivity_times_mean_free_path_along_worst_axis_1e-16_ohm_m2": 69.0}, "structure": {"cell": {"a": 4.303, "b": 10.605, "c": 10.806}, "sites": [["Ca", "2a", 0, 0, 0], ["Ca", "4e", 0.5, 0.2469, 0.0729], ["Y", "2a", 0, 0, 0.6474], ["Y", "4d", 0, 0.1763, 0.3246], ["Si", "2b", 0.5, 0, 0.2192], ["Si", "2b", 0.5, 0, 0.4407], ["Si", "4e", 0.5, 0.1142, 0.8176]], "relaxed_in": "r²SCAN", "starting_structure": "a guess, made by putting other elements into a known structure and scaling its cell"}, "ground_state": {"method": "r²SCAN", "program": "dft", "energy_above_hull_meV_per_atom": 60, "magnetic_order": "none"}, "notes_on_the_results": {"notes": ["The plasma frequency is 2.02 eV along c, 1.73 along b and 1.26 along a, with a root mean square of 1.70. On their own k-mesh, these sums have 0.47 states per eV and atom at the Fermi level.", "The resistivity times λ is 32.0 × 10⁻¹⁶ Ω m² along c, 43.1 along b and 69.0 along a, with a harmonic mean of 43.6."]}, "run_times": {"this_property": ["r²SCAN single point with band energies, 5 runs (10 atoms, 180 k-points): from 9 s (bands at 60 k-points) to 20 s (bands at 320 k-points) on 16 vCPUs (AMD EPYC), summing to 72 s.", "BoltzTraP2, band interpolation and Boltzmann transport, 3 runs (10 atoms, 6 bands): from 3 s (60 irreducible k-points) to 4 s (344 irreducible k-points) on 4 vCPUs (AMD EPYC), summing to 10 s.", "Together these used 20 vCPU-minutes."]}}